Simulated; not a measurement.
{"reaction": "Sb(N(CH3)2)3 + Al(CH3)3 → Sb(N(CH3)2)2(CH3) + Al(N(CH3)2)(CH3)2", "what": "Exchange of ligands in the gas: N(CH3)2 on Sb changes places with CH3 on the Al of Al(CH3)3.", "about": "One reaction of two uncharged molecules in the gas. The first is a precursor for atomic layer or chemical vapour deposition, a fragment of one or the product of its earlier exchanges, and the other a co-reactant, etchant, by-product or radical that it may meet. Such reactions run where doses overlap, and are only analogues of those on a surface. The reaction was listed by rule, so the same pair may react faster in another way, and its molecules may never have been made. Each is taken as a monomer, though some, such as BH3 and many of Al's, dimerise. Formulas show which atoms are joined, and no multiple bonds.", "method": {"program": "PySCF 2.15.1, in Gaussian basis sets with density fitting. Elements beyond Kr have scalar-relativistic core potentials, and lighter ones no relativity.", "search": "The learned potential OrbMol-v2 searched each molecule's shapes, conformers and spins. It sought the path from random guesses with the bonds half made, and by drawing the free molecules together, and followed each saddle down on both sides. Isomers of one complex are taken to interconvert freely.", "structures": "The lowest few forms of each molecule and the lowest path's saddles were relaxed in ωB97X-D3(BJ), in def2-TZVP with def2-SVP on C and H. So were that path's intermediates, and the reactants' complex and the deepest one where the potential binds them by over 34 kJ/mol, in one whole spin. That functional also gave the harmonic vibrations (by finite differences), the dipoles, the Mayer bond orders and the Hirshfeld charges, whose free atoms are spherical, spin-restricted Hartree–Fock ones.", "energies": "Single points on those structures in def2-TZVPD, with no counterpoise correction. ωB97M-V is the main method, and each molecule has the spin that is lowest in it. Open shells are unrestricted, and so is a singlet saddle, pair's complex or molecule with a partly filled d shell, where ωB97X-D3(BJ) finds that lower. Those states were tested for stability only in that functional, from which the others start. The d⁰ molecules of Cr, Ru and Os were tested too, unless a doubt says otherwise, but are taken as open shells only where all four functionals prefer that by 8 kJ/mol or more, since exact exchange favours it. Other singlet molecules are restricted and untested. r²SCAN has no exact exchange, and usually puts barriers too low. Spin–orbit coupling is left out, but for the levels of free O, OH and halogen atoms, which are from separate first-order PBE0 runs in our DFT code.", "thermal_terms": "Ideal gases at 1 bar, of rigid rotors with unscaled harmonic vibrations, each in one conformer. The entropy of modes under about 100 cm⁻¹ is damped by Grimme's formula. All the methods share these terms.", "rates": "Transition-state theory from the free reactants over each saddle, with Eckart's tunnelling. That is in series with their meeting, as hard spheres 5 Å across, and with the products' parting, by detailed balance with such a meeting (or for a single product, with its falling apart at kT/h). They're forward rates, in the limit of high pressure, with any complex in a steady state. An error of 10 kJ/mol changes one eightfold at 300 °C. The shared entropies' error can be tenfold too, and isn't in the spread."}, "known_errors": ["Against measurements on small molecules, ωB97M-V missed three of our five marks. Its reaction enthalpies are off by 7 kJ/mol on average (8%) in 27 cases with no transition metal, which passed, and by 20 (24%) in 14 with one, which missed. Its 16 rates of abstraction are off threefold on average, which passed. Its 12 other rates are off twentyfold, and their changes between like cases by 106%, which missed. The worst are its only two of transition metals: Ti(NMe2)4 with NH3 is ten million times too slow, for no known reason, and Fe(CO)4 with H2, which changes spin, 20,000 times too fast. Its 20 activation energies are off by 7 kJ/mol (42%), which missed. In that order CCSD(T), which lacks that Ti case, is off by 6%, 16%, elevenfold, eightfold and 21%. Four more cases have no calculated rate. Nearly all the rates are of silanes and germanes, and none is of Mo, W, Ru, Rh or Ir, nor of an exchange between centres, a silylation, an addition to an oxo or a transfer of O.", "In 47 random cases with a rate, most of them small, a separate search from other random starts gave one over ten times higher in 1 (2%), by 300,000 times, and over ten times lower in 2.", "DFT refines only the potential's lowest saddle for a stage, unless that fails. "], "molecules": {"Sb(N(CH3)2)3": {"spin": "singlet", "reacting_bonds": ["Sb–N 2.01 Å, order 0.89"], "charges_e": ["Sb +0.45"], "dipole_D": 0.31, "symmetry_number": 1}, "Al(CH3)3": {"spin": "singlet", "reacting_bonds": ["Al–C 1.96 Å, order 1.05"], "dipole_D": 0.01, "symmetry_number": 6}, "Sb(N(CH3)2)2(CH3)": {"spin": "singlet", "reacting_bonds": ["Sb–C 2.13 Å, order 1.08"], "charges_e": ["Sb +0.40"], "dipole_D": 0.61, "symmetry_number": 1}, "Al(N(CH3)2)(CH3)2": {"spin": "singlet", "reacting_bonds": ["Al–N 1.78 Å, order 1.14"], "charges_e": ["Al +0.57"], "dipole_D": 0.17, "symmetry_number": 2}}, "reaction_enthalpy_at_298_K_kJ_mol": {"ωB97M-V": -64.0, "PW6B95-D3(BJ)": -63.1, "PBE0-D3(BJ)": -62.7, "r²SCAN-D4": -62.6, "range": "1.4 kJ/mol, 2% of their mean size", "signs": "agree"}, "of_which_zero_point_kJ_mol": 5.3, "reaction_entropy_at_298_K_J_mol_K": 6.1, "ωB97M-V_reaction_free_energy_at_1_bar_kJ_mol": {"100 °C": -66.7, "200 °C": -68.0, "300 °C": -69.3, "400 °C": -70.7}, "paths": [{"whole_spin": "singlet", "tries": 208, "path": "The lowest found. A lower one may exist.", "stages": [{"saddle_between": "the reactants' complex and the products' complex, by descents on the potential, whose saddle is like this one", "imaginary_mode_cm-1": "145i", "enthalpy_over_the_free_reactants_at_298_K_kJ_mol": {"ωB97M-V": -14.6, "PW6B95-D3(BJ)": -25.1, "PBE0-D3(BJ)": -21.2, "r²SCAN-D4": -24.8, "range": "10.5 kJ/mol, 49% of their mean size", "signs": "agree"}, "of_which_zero_point_kJ_mol": 9.2, "entropy_at_298_K_J_mol_K": -214.6, "parting": ["Sb–N 2.33 Å, order 0.44", "Al–C 2.08 Å, order 0.74"], "forming": ["Sb–C 2.69 Å, order 0.35", "Al–N 1.92 Å, order 0.61"], "charge_on_the_first_reactants_atoms_e": 0.2, "structure_Å": "Sb 0.00 0.00 0.00; C -2.61 0.96 1.00; H -2.65 1.05 2.11; H -2.09 1.86 0.62; H -3.65 1.00 0.63; N -1.94 -0.24 0.55; C -2.56 -1.45 1.06; H -3.60 -1.53 0.70; H -2.01 -2.33 0.70; H -2.59 -1.48 2.16; C 0.39 -3.09 -0.07; H -0.54 -3.69 0.04; H 0.79 -2.92 0.94; H 1.12 -3.73 -0.61; N 0.15 -1.85 -0.78; C -0.66 -2.04 -1.97; H -0.16 -2.72 -2.67; H -1.67 -2.45 -1.74; H -0.81 -1.08 -2.49; C 2.89 0.75 -0.52; H 2.87 0.23 -1.49; H 3.95 0.98 -0.28; H 2.36 1.71 -0.62; N 2.27 -0.06 0.53; C 2.98 -1.33 0.67; H 2.55 -1.91 1.50; H 4.04 -1.16 0.91; H 2.92 -1.93 -0.25; Al 1.86 0.77 2.21; C 1.33 2.65 1.94; H 0.58 2.83 1.15; H 0.91 3.05 2.88; H 2.21 3.28 1.70; C 0.20 -0.41 2.65; H 0.70 -0.63 3.61; H -0.09 -1.41 2.29; H -0.72 0.14 2.90; C 3.28 0.44 3.54; H 4.23 0.90 3.24; H 3.02 0.88 4.52; H 3.49 -0.63 3.72"}], "lowest_complexes_found": [{"what": "the products' complex", "enthalpy_over_the_free_reactants_at_298_K_kJ_mol": {"ωB97M-V": -197.1, "PW6B95-D3(BJ)": -198.1, "PBE0-D3(BJ)": -195.8, "r²SCAN-D4": -195.4, "range": "2.7 kJ/mol, 1% of their mean size", "signs": "agree"}, "entropy_at_298_K_J_mol_K": -217.1, "parting": ["Sb–N 2.65 Å, order 0.23", "Al–C 3.71 Å, order 0.03"], "forming": ["Sb–C 2.13 Å, order 1.10", "Al–N 1.87 Å, order 0.75"], "other_bonds_between_the_two": ["N–Al 1.99 Å, order 0.52"], "charge_on_the_first_reactants_atoms_e": 0.1}, {"what": "the reactants' complex", "enthalpy_over_the_free_reactants_at_298_K_kJ_mol": {"ωB97M-V": -107.6, "PW6B95-D3(BJ)": -108.1, "PBE0-D3(BJ)": -104.1, "r²SCAN-D4": -104.8, "range": "4.0 kJ/mol, 4% of their mean size", "signs": "agree"}, "entropy_at_298_K_J_mol_K": -203.7, "parting": ["Sb–N 2.13 Å, order 0.67", "Al–C 1.99 Å, order 1.02"], "forming": ["Sb–C 3.52 Å, order 0.03", "Al–N 2.03 Å, order 0.46"], "charge_on_the_first_reactants_atoms_e": 0.34}]}], "rates": {"°C": [100, 200, 300, 400], "log10_rate_constant_cm3_per_molecule_and_s": {"ωB97M-V": [-15.5, -15.6, -15.6, -15.6], "PW6B95-D3(BJ)": [-14.0, -14.4, -14.6, -14.7], "PBE0-D3(BJ)": [-14.5, -14.9, -15.0, -15.1], "r²SCAN-D4": [-14.0, -14.5, -14.7, -14.8], "range": [1.5, 1.2, 1.0, 0.9]}, "ωB97M-V_log10_chance_per_collision": [-5.9, -6.1, -6.2, -6.2], "ωB97M-V_limited_at_300_°C_by": "a saddle", "ωB97M-V_tunnelling_factor_at_the_highest_saddle": [1.0, 1.0, 1.0, 1.0]}, "doubts": ["Some of these results are doubtful; see the notes after them."], "notes_on_the_results": {"doubts": ["Its highest saddle lies below the free reactants in electronic energy, where transition-state theory overstates the rate. No barrier was sought on the way into the complex before it."]}, "run_times": ["search over shapes, conformers and spins, with the learned potential OrbMol-v2 (28 atoms): 161 s on 16 vCPUs (AMD EPYC).", "ωB97X-D3(BJ) relaxations and vibrations, and single points in four functionals, in PySCF (28 atoms): 1,837 s on 16 vCPUs (AMD EPYC).", "search over shapes, conformers and spins, with the learned potential OrbMol-v2, 3 runs (13 to 23 atoms): 26 to 87 s each on 4 vCPUs (AMD EPYC).", "ωB97X-D3(BJ) relaxations and vibrations, and single points in four functionals, in PySCF (13 atoms): 320 s on 4 vCPUs (AMD EPYC).", "ωB97X-D3(BJ) relaxations and vibrations, and single points in four functionals, in PySCF, 2 runs (18 to 23 atoms): 494 to 2,317 s each on 8 vCPUs (Intel Xeon).", "search for a reaction's path, with the learned potential OrbMol-v2, 2 runs (41 atoms): 2,413 to 3,068 s each on 16 vCPUs (AMD EPYC).", "ωB97X-D3(BJ) saddle search and vibrations, and single points in four functionals, in PySCF (41 atoms): 6,594 s on 32 vCPUs (AMD EPYC).", "ωB97X-D3(BJ) relaxation of a complex, its vibrations, and single points in four functionals, in PySCF, 2 runs (41 atoms): 4,620 to 4,753 s each on 32 vCPUs (AMD EPYC)."]}